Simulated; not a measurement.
{"material": "Pna2₁ ZnGeN₂(010) on P4₁2₁2 SiO₂(101)", "family": "junctions of semiconductors and insulators", "design": {"substrate": "SiO2 P4_12_12", "film": "ZnGeN2", "fit": 1}, "method": "One abrupt interface between two stoichiometric slabs in vacuum, at 0 K, with the film strained to the substrate. Indices are on the axes of each space group's standard setting. Each crystal was relaxed beforehand in r²SCAN+rVV10 in VASP. The learned potential PET-MAD ranked its faces and endings, and with D3 chose the arrangement, and but for magnetic metals and some other magnets set the film's thinning and inner displacements and each slab's far face, which DFT holds as they are. r²SCAN+rVV10 in our DFT code (PAW, 480 eV, dipole correction) relaxed up to 6 Å on each side of the interface, and the same atoms of each slab alone, for up to three pairs of endings. The values are those of the pair with the highest work of separation less the cost of its two cuts, which is the potential's less what the bare slabs gain in DFT. That pair's bare substrate is then looked up in a table, made once beforehand, of the slabs that this library's calculations relaxed for the same cut of that face. The lowest in the same cell and on the same k-mesh is taken, unless one on another mesh, or in a smaller cell that tiles this one, is clearly lower. Any with more paired anions is passed over. The table's slab is run as it stands, in this cell and on this k-mesh, and here it's 0.41 J/m² lower than the search's own. So the work of separation, the substrate's bare levels and the dipole are that slab's. The bare film is the search's own, and may not be its lowest. The field that carries the joined cell's band edges to the interface is still fitted with the search's own slab. Band edges are those of the unstrained bulk crystals in HSE06, plus any spin–orbit shift, lined up by the atoms' potentials in each slab's middle, and followed to the interface along any field there. The spin–orbit shifts of ZnGeN₂ are from r²SCAN in VASP.", "check_against_measurements": {"summary": "The valence offsets were compared with published measurements on 103 pairs, whatever face was measured, and the conduction offsets on 40, many of them derived from measured gaps. They were 0.91 and 0.93 eV off (root mean square). Half of the valence offsets were within 0.38 eV, but 19 missed by over 1 eV, and the worst by 3.9 eV. Sorted afterwards, those with a face that is said to be made neutral by a partly filled plane, or with a warning of a field, did no better than predicting no change, and those with a gap of over 6 eV were about 1.2 eV off. The work and the dipole are unchecked. About a fifth of the library was added after this comparison: most of its magnets, ordered alloys and semimetals, every crystal of over 24 atoms, and those with Pr, Nd or a noble gas.", "properties": {"valence offset": {"bar": "missed, with a mean error in a change of 0.92 eV, against a bar of 0.35 and 1.76 for predicting no change", "least_change_taken_as_resolved": "0.95 eV"}, "conduction offset": {"bar": "missed, with a mean error in a change of 0.70 eV, against a bar of 0.35 and 1.42 for predicting no change", "least_change_taken_as_resolved": "0.95 eV"}}}, "warnings": ["Nothing tests how far the two crystals would react in time, or whether this interface could be grown. Other faces, endings or oxygen contents can give very different values."], "caution": "Some of these results are doubtful; see the notes after them.", "substrate": {"formula": "SiO2", "space_group": "P4_12_12", "lattice_lengths_A": [4.954, 4.954, 6.855], "face": "(101)", "cells_in_the_ending": 1, "outer_planes_before_relaxing": "O, SiO at 1.5 Å, SiO₂ at 2.0 Å, SiO₂ at 2.5 Å", "on_the_relaxed_bare_face": "each element's outermost atom lies at a depth of 0.0 Å for O and 0.7 Å for Si", "hse06_gap_eV": 7.56, "r2scan_rvv10_gap_without_spin_orbit_coupling_eV": 6.27, "spin_orbit_coupling_included": false, "bare_ionisation_energy_eV": 8.78, "bare_electron_affinity_eV": 1.22}, "film": {"formula": "ZnGeN2", "space_group": "Pna2_1", "lattice_lengths_A": [5.439, 6.42, 5.182], "face": "(010)", "cells_in_the_ending": 1, "outer_planes_before_relaxing": "ZnGeN₂, ZnGeN₂ at 1.7 Å", "on_the_relaxed_bare_face": "each element's outermost atom lies at a depth of 0.0 Å for N, 0.3 Å for Zn and 0.4 Å for Ge", "note": "The lattice lengths are the unstrained crystal's, and the bare levels the strained film's.", "hse06_gap_eV": 3.26, "r2scan_rvv10_gap_without_spin_orbit_coupling_eV": 2.27, "spin_orbit_coupling_included": true, "bare_ionisation_energy_eV": 6.93, "bare_electron_affinity_eV": 3.67}, "fit": "3 cells of ZnGeN₂(010) on 2 of SiO₂(101), with [001] along [010], in 83.8 Å² and 264 atoms; the film is strained by +3.7% and −4.4% in the plane and +0.2% along its normal", "values": {"valence_offset_eV": 1.55, "conduction_offset_eV": -2.74, "work_of_separation_J_per_m2": 1.41, "shortest_distance_across_A": 1.72, "interface_dipole_eV": -0.3, "alignment": "straddling (type I), with the lower conduction edge in ZnGeN₂ and the higher valence edge in ZnGeN₂"}, "standard_errors": {"valence_offset_eV": 0.23, "conduction_offset_eV": 0.23, "work_of_separation_J_per_m2": 0.03, "interface_dipole_eV": 0.22}, "definitions": {"valence_offset_eV": "The film's valence edge less the substrate's.", "conduction_offset_eV": "The film's conduction edge less the substrate's.", "work_of_separation_J_per_m2": "The energy to part the interface into two relaxed slabs, with the film still strained.", "shortest_distance_across_A": "The shortest distance between an atom of the substrate and one of the film.", "interface_dipole_eV": "How far joining raises the film's levels against the substrate's, from where a common vacuum level puts them.", "standard_errors": "Rough allowances for tied endings or joined cells, a field in a slab, charge in r²SCAN's bands or a semimetal's gap on the k-mesh. They aren't statistical, and leave out the method's own error."}, "search": ["the learned potential PET-MAD, with D3's dispersion, relaxed 64 placings of 2 pairs of endings, and has a work of separation of 1.77 J/m² for this one, against its own bare slabs", "SiO₂ ends, before relaxing and in one cell of its face, in O, SiO at 1.5 Å, SiO₂ at 2.0 Å, SiO₂ at 2.5 Å", "ZnGeN₂ ends, before relaxing and in one cell of its face, in ZnGeN₂, ZnGeN₂ at 1.7 Å"], "other_endings": ["with ZnGeN₂ ending in another arrangement of the same planes, the search's own cells rank 0.03 J/m² behind in the same DFT, and that pair was taken no further", "another pair of endings ties with the first, in this ranking or in the potential's alone, so its values could have come first"], "bonding": "shortest distance across 1.72 Å (N–Si, the film's atom first); contacts within 1.17 times their covalent radii and 0.7 Å of both atoms' shortest: N–Si 2.4 per nm² at 1.72–1.81 Å, Ge–O 1.2 per nm² at 1.80 Å, Zn–O 1.2 per nm² at 1.87 Å", "structure": {"cell_A": [[4.954, 0.0, 0.0], [0.0, 16.915, 0.0], [0.0, 0.0, 53.76]], "symbols": "O Si O O Si O O Si O O Si O O Si O O Si O O Si O O Si O O Si O O Si O O Si O O Si O O Si O O Si O O Si O O Si O O Si O O Si O O Si O O Si O O Si O O Si O O Si O O Si O O Si O O Si O O Si O O Si O O Si O O Si O O Si O O Si O O Si O O Si O O Si O O Si O O Si O O Si O O Si O O Si O N Ge Zn N N Zn Ge N N Ge Zn N N Zn Ge N N Ge Zn N N Zn Ge N N Ge Zn N N Zn Ge N N Ge Zn N N Zn Ge N N Ge Zn N N Zn Ge N N Ge Zn N N Zn Ge N N Ge Zn N N Zn Ge N N Ge Zn N N Zn Ge N N Ge Zn N N Zn Ge N N Ge Zn N N Zn Ge N N Ge Zn N N Zn Ge N N Ge Zn N N Zn Ge N N Ge Zn N N Zn Ge N N Ge Zn N N Zn Ge N N Ge Zn N N Zn Ge N N Ge Zn N N Zn Ge N N Ge Zn N N Zn Ge N", "substrate_atoms": 120, "positions_from_the_learned_potential_A": [[3.91, 5.02, 7.41], [4.21, 5.91, 8.63], [3.92, 7.58, 8.57], [0.82, 5.94, 9.17], [1.11, 2.04, 9.49], [4.56, 1.63, 9.38], [2.12, 0.86, 9.38], [3.64, 0.25, 9.61], [3.33, 5.47, 9.99], [1.57, 3.47, 9.83], [1.78, 5.12, 10.12], [3.79, 8.3, 11.16], [1.32, 5.32, 11.65], [3.99, 0.32, 12.69], [3.65, 1.9, 12.7], [0.57, 0.08, 13.13], [0.96, 4.87, 13.14], [4.38, 4.38, 13.23], [1.91, 3.65, 13.6], [3.44, 3.16, 13.7], [3.05, 7.95, 13.71], [1.17, 6.13, 14.12], [1.51, 7.71, 14.14], [3.78, 2.69, 15.2], [1.3, 8.24, 15.65], [3.99, 3.22, 16.71], [3.65, 4.8, 16.73], [0.57, 2.98, 17.14], [0.96, 7.77, 17.15], [4.38, 7.28, 17.24], [1.91, 6.55, 17.62], [3.44, 6.06, 17.71], [3.05, 2.39, 17.72], [1.17, 0.57, 18.13], [1.51, 2.15, 18.16], [3.78, 5.59, 19.22], [1.3, 2.69, 19.66], [3.99, 6.12, 20.72], [3.65, 7.7, 20.75], [0.57, 5.88, 21.16], [0.96, 2.21, 21.17], [4.38, 1.73, 21.26], [1.91, 0.99, 21.63], [3.44, 0.5, 21.73], [3.05, 5.29, 21.74], [1.21, 3.45, 22.12], [1.5, 5.02, 22.22], [4.13, 0.16, 23.16], [1.21, 5.16, 23.82], [4.28, 0.03, 24.74], [3.81, 1.41, 25.45], [0.8, 16.63, 25.36], [1.16, 4.69, 25.4], [4.82, 3.84, 26.0], [2.31, 3.6, 25.79], [3.6, 2.79, 26.3], [3.15, 7.76, 25.6], [1.29, 6.09, 26.14], [1.56, 7.71, 25.93], [2.77, 16.18, 27.37], [3.91, 13.48, 7.41], [4.21, 14.37, 8.63], [3.92, 16.04, 8.57], [0.82, 14.4, 9.17], [1.11, 10.5, 9.49], [4.56, 10.09, 9.38], [2.12, 9.31, 9.38], [3.64, 8.71, 9.61], [3.33, 13.92, 9.99], [1.57, 11.93, 9.83], [1.78, 13.58, 10.12], [3.79, 16.76, 11.16], [1.32, 13.77, 11.65], [3.99, 8.78, 12.69], [3.65, 10.36, 12.7], [0.57, 8.53, 13.13], [0.96, 13.33, 13.14], [4.38, 12.84, 13.23], [1.91, 12.1, 13.6], [3.44, 11.62, 13.7], [3.05, 16.41, 13.71], [1.17, 14.59, 14.12], [1.51, 16.17, 14.14], [3.78, 11.14, 15.2], [1.3, 16.7, 15.65], [3.99, 11.68, 16.71], [3.65, 13.25, 16.73], [0.57, 11.44, 17.14], [0.96, 16.23, 17.15], [4.38, 15.74, 17.24], [1.91, 15.0, 17.62], [3.44, 14.52, 17.71], [3.05, 10.85, 17.72], [1.17, 9.03, 18.13], [1.51, 10.61, 18.16], [3.78, 14.05, 19.22], [1.3, 11.14, 19.66], [3.99, 14.58, 20.72], [3.65, 16.16, 20.75], [0.57, 14.34, 21.16], [0.96, 10.67, 21.17], [4.38, 10.18, 21.26], [1.91, 9.45, 21.63], [3.44, 8.96, 21.73], [3.05, 13.75, 21.74], [1.17, 11.94, 22.14], [1.51, 13.51, 22.15], [3.64, 8.65, 23.26], [1.25, 14.06, 23.66], [4.12, 8.76, 24.79], [3.92, 10.27, 25.42], [0.69, 8.25, 24.66], [0.94, 13.22, 24.99], [4.35, 12.82, 25.04], [1.88, 11.92, 25.11], [3.36, 11.73, 25.75], [3.26, 15.71, 25.0], [1.34, 14.24, 26.28], [2.01, 15.76, 26.02], [1.03, 8.6, 27.12], [3.38, 16.15, 46.35], [3.97, 14.57, 45.91], [1.5, 16.08, 46.04], [0.75, 14.25, 46.08], [3.23, 2.15, 44.69], [3.88, 0.25, 44.67], [1.39, 2.12, 44.58], [0.91, 0.32, 44.48], [0.91, 14.41, 43.07], [1.41, 16.22, 42.98], [3.86, 14.32, 42.91], [3.25, 16.27, 42.89], [0.77, 0.12, 41.46], [1.38, 2.08, 41.39], [3.88, 0.17, 41.36], [3.38, 1.98, 41.27], [3.38, 16.07, 39.86], [3.88, 14.26, 39.78], [1.38, 16.17, 39.74], [0.77, 14.22, 39.67], [3.24, 2.17, 38.24], [3.86, 0.22, 38.18], [1.41, 2.13, 38.14], [0.9, 0.32, 38.05], [0.91, 14.42, 36.65], [1.41, 16.22, 36.56], [3.86, 14.32, 36.52], [3.24, 16.27, 36.45], [0.77, 0.12, 35.03], [1.38, 2.08, 34.96], [3.88, 0.17, 34.92], [3.38, 1.98, 34.84], [3.38, 16.07, 33.43], [3.89, 14.27, 33.35], [1.38, 16.18, 33.29], [0.77, 14.23, 33.18], [3.23, 2.19, 31.77], [3.83, 0.26, 31.75], [1.39, 2.1, 31.7], [0.88, 0.29, 31.6], [0.94, 14.4, 30.0], [1.33, 16.29, 30.0], [3.94, 14.65, 30.29], [3.16, 16.45, 29.97], [0.6, 0.3, 28.59], [1.43, 2.09, 28.58], [3.76, 0.35, 28.4], [3.34, 2.17, 27.99], [3.38, 4.88, 46.35], [3.97, 3.29, 45.91], [1.5, 4.81, 46.04], [0.75, 2.97, 46.08], [3.23, 7.79, 44.69], [3.88, 5.89, 44.67], [1.39, 7.76, 44.58], [0.91, 5.96, 44.48], [0.91, 3.14, 43.07], [1.41, 4.95, 42.98], [3.86, 3.04, 42.91], [3.25, 5.0, 42.89], [0.77, 5.76, 41.46], [1.38, 7.71, 41.39], [3.88, 5.81, 41.36], [3.38, 7.61, 41.27], [3.38, 4.8, 39.86], [3.88, 2.99, 39.78], [1.38, 4.9, 39.74], [0.77, 2.95, 39.67], [3.24, 7.81, 38.24], [3.86, 5.86, 38.18], [1.41, 7.77, 38.14], [0.9, 5.96, 38.05], [0.91, 3.14, 36.65], [1.41, 4.95, 36.56], [3.86, 3.04, 36.52], [3.24, 4.99, 36.45], [0.77, 5.76, 35.03], [1.38, 7.71, 34.96], [3.88, 5.81, 34.92], [3.38, 7.61, 34.84], [3.38, 4.8, 33.43], [3.87, 2.99, 33.33], [1.38, 4.87, 33.34], [0.76, 2.92, 33.23], [3.25, 7.78, 31.89], [3.86, 5.85, 31.81], [1.42, 7.75, 31.79], [0.91, 5.94, 31.71], [0.89, 3.11, 30.21], [1.39, 4.94, 30.19], [3.86, 3.06, 29.96], [3.22, 4.91, 30.09], [0.74, 5.76, 28.76], [1.4, 7.7, 28.7], [3.97, 6.09, 28.9], [3.33, 7.66, 28.64], [3.38, 10.52, 46.35], [3.97, 8.93, 45.91], [1.5, 10.45, 46.04], [0.75, 8.61, 46.08], [3.23, 13.43, 44.69], [3.88, 11.53, 44.67], [1.39, 13.4, 44.58], [0.91, 11.6, 44.48], [0.91, 8.77, 43.07], [1.41, 10.58, 42.98], [3.86, 8.68, 42.91], [3.25, 10.64, 42.89], [0.77, 11.4, 41.46], [1.38, 13.35, 41.39], [3.88, 11.45, 41.36], [3.38, 13.25, 41.27], [3.38, 10.43, 39.86], [3.88, 8.63, 39.78], [1.38, 10.53, 39.74], [0.77, 8.58, 39.67], [3.24, 13.45, 38.24], [3.86, 11.5, 38.18], [1.41, 13.4, 38.14], [0.9, 11.6, 38.05], [0.91, 8.78, 36.65], [1.41, 10.59, 36.56], [3.86, 8.68, 36.52], [3.24, 10.63, 36.45], [0.77, 11.4, 35.03], [1.38, 13.35, 34.96], [3.88, 11.45, 34.92], [3.38, 13.25, 34.84], [3.38, 10.43, 33.43], [3.9, 8.63, 33.37], [1.39, 10.54, 33.33], [0.78, 8.6, 33.3], [3.26, 13.51, 31.75], [3.89, 11.52, 31.78], [1.41, 13.42, 31.62], [0.94, 11.63, 31.67], [0.89, 8.8, 30.37], [1.41, 10.55, 30.2], [3.88, 8.66, 30.18], [3.24, 10.61, 30.1], [0.75, 11.41, 28.74], [1.56, 13.11, 28.18], [3.99, 11.25, 28.6], [3.21, 12.23, 27.4]], "relaxed_positions_A": [[3.91, 5.02, 7.41], [4.21, 5.91, 8.63], [3.92, 7.58, 8.57], [0.82, 5.94, 9.17], [1.11, 2.04, 9.49], [4.56, 1.63, 9.38], [2.12, 0.86, 9.38], [3.64, 0.25, 9.61], [3.33, 5.47, 9.99], [1.57, 3.47, 9.83], [1.78, 5.12, 10.12], [3.79, 8.3, 11.16], [1.32, 5.32, 11.65], [3.99, 0.32, 12.69], [3.65, 1.9, 12.7], [0.57, 0.08, 13.13], [0.96, 4.87, 13.14], [4.38, 4.38, 13.23], [1.91, 3.65, 13.6], [3.44, 3.16, 13.7], [3.05, 7.95, 13.71], [1.17, 6.13, 14.12], [1.51, 7.71, 14.14], [3.78, 2.69, 15.2], [1.3, 8.24, 15.65], [3.99, 3.22, 16.71], [3.65, 4.8, 16.73], [0.57, 2.98, 17.14], [0.96, 7.77, 17.15], [4.38, 7.28, 17.24], [1.91, 6.55, 17.62], [3.44, 6.06, 17.71], [3.05, 2.39, 17.72], [1.17, 0.57, 18.13], [1.51, 2.15, 18.16], [3.78, 5.59, 19.22], [1.3, 2.69, 19.66], [3.99, 6.12, 20.72], [3.65, 7.7, 20.75], [0.57, 5.88, 21.16], [0.96, 2.21, 21.17], [4.38, 1.73, 21.26], [1.91, 0.99, 21.63], [3.44, 0.5, 21.73], [3.05, 5.29, 21.74], [1.21, 3.45, 22.11], [1.5, 5.02, 22.22], [4.12, 0.16, 23.15], [1.21, 5.17, 23.82], [4.27, 0.03, 24.74], [3.8, 1.41, 25.44], [0.81, 16.64, 25.35], [1.16, 4.69, 25.4], [4.85, 3.81, 26.0], [2.34, 3.62, 25.77], [3.61, 2.79, 26.31], [3.15, 7.75, 25.59], [1.27, 6.1, 26.14], [1.56, 7.71, 25.93], [2.77, 16.18, 27.37], [3.91, 13.48, 7.41], [4.21, 14.37, 8.63], [3.92, 16.04, 8.57], [0.82, 14.4, 9.17], [1.11, 10.5, 9.49], [4.56, 10.09, 9.38], [2.12, 9.31, 9.38], [3.64, 8.71, 9.61], [3.33, 13.92, 9.99], [1.57, 11.93, 9.83], [1.78, 13.58, 10.12], [3.79, 16.76, 11.16], [1.32, 13.77, 11.65], [3.99, 8.78, 12.69], [3.65, 10.36, 12.7], [0.57, 8.53, 13.13], [0.96, 13.33, 13.14], [4.38, 12.84, 13.23], [1.91, 12.1, 13.6], [3.44, 11.62, 13.7], [3.05, 16.41, 13.71], [1.17, 14.59, 14.12], [1.51, 16.17, 14.14], [3.78, 11.14, 15.2], [1.3, 16.7, 15.65], [3.99, 11.68, 16.71], [3.65, 13.25, 16.73], [0.57, 11.44, 17.14], [0.96, 16.23, 17.15], [4.38, 15.74, 17.24], [1.91, 15.0, 17.62], [3.44, 14.52, 17.71], [3.05, 10.85, 17.72], [1.17, 9.03, 18.13], [1.51, 10.61, 18.16], [3.78, 14.05, 19.22], [1.3, 11.14, 19.66], [3.99, 14.58, 20.72], [3.65, 16.16, 20.75], [0.57, 14.34, 21.16], [0.96, 10.67, 21.17], [4.38, 10.18, 21.26], [1.91, 9.45, 21.63], [3.44, 8.96, 21.73], [3.05, 13.75, 21.74], [1.16, 11.94, 22.14], [1.51, 13.51, 22.15], [3.65, 8.65, 23.26], [1.25, 14.06, 23.66], [4.12, 8.76, 24.79], [3.92, 10.27, 25.41], [0.69, 8.25, 24.65], [0.93, 13.22, 24.99], [4.35, 12.82, 25.03], [1.88, 11.93, 25.1], [3.36, 11.74, 25.76], [3.26, 15.7, 25.0], [1.34, 14.25, 26.27], [2.01, 15.76, 26.02], [1.03, 8.61, 27.12], [3.38, 16.15, 46.35], [3.97, 14.56, 45.91], [1.5, 16.08, 46.04], [0.75, 14.24, 46.08], [3.23, 2.15, 44.69], [3.88, 0.25, 44.67], [1.39, 2.12, 44.59], [0.91, 0.32, 44.48], [0.91, 14.41, 43.08], [1.41, 16.22, 42.98], [3.86, 14.32, 42.91], [3.25, 16.27, 42.9], [0.77, 0.12, 41.47], [1.38, 2.07, 41.4], [3.88, 0.17, 41.36], [3.38, 1.97, 41.27], [3.38, 16.07, 39.87], [3.88, 14.26, 39.78], [1.38, 16.17, 39.74], [0.77, 14.22, 39.67], [3.25, 2.17, 38.25], [3.86, 0.22, 38.18], [1.41, 2.13, 38.15], [0.91, 0.32, 38.06], [0.91, 14.41, 36.65], [1.41, 16.22, 36.56], [3.86, 14.31, 36.53], [3.24, 16.26, 36.46], [0.77, 0.12, 35.03], [1.38, 2.07, 34.96], [3.88, 0.17, 34.93], [3.38, 1.97, 34.84], [3.38, 16.07, 33.44], [3.88, 14.27, 33.35], [1.38, 16.17, 33.29], [0.77, 14.22, 33.18], [3.23, 2.18, 31.78], [3.83, 0.26, 31.75], [1.39, 2.09, 31.7], [0.88, 0.28, 31.6], [0.94, 14.39, 30.0], [1.33, 16.28, 29.99], [3.93, 14.63, 30.26], [3.16, 16.44, 29.97], [0.6, 0.3, 28.58], [1.42, 2.1, 28.57], [3.77, 0.36, 28.4], [3.35, 2.18, 27.99], [3.38, 4.87, 46.35], [3.97, 3.29, 45.91], [1.5, 4.8, 46.04], [0.75, 2.97, 46.08], [3.23, 7.79, 44.69], [3.88, 5.89, 44.67], [1.39, 7.76, 44.59], [0.91, 5.96, 44.48], [0.91, 3.13, 43.08], [1.41, 4.94, 42.98], [3.86, 3.04, 42.91], [3.25, 5.0, 42.9], [0.77, 5.76, 41.47], [1.38, 7.71, 41.4], [3.88, 5.8, 41.36], [3.38, 7.61, 41.27], [3.38, 4.79, 39.87], [3.88, 2.98, 39.78], [1.38, 4.89, 39.74], [0.77, 2.94, 39.67], [3.25, 7.81, 38.25], [3.86, 5.86, 38.18], [1.41, 7.76, 38.15], [0.91, 5.96, 38.06], [0.91, 3.14, 36.65], [1.41, 4.94, 36.56], [3.86, 3.04, 36.53], [3.24, 4.99, 36.46], [0.77, 5.76, 35.03], [1.38, 7.71, 34.96], [3.88, 5.8, 34.93], [3.38, 7.61, 34.84], [3.38, 4.79, 33.44], [3.87, 2.99, 33.33], [1.38, 4.87, 33.34], [0.76, 2.91, 33.23], [3.25, 7.78, 31.89], [3.86, 5.85, 31.8], [1.42, 7.75, 31.78], [0.91, 5.94, 31.71], [0.89, 3.1, 30.21], [1.39, 4.93, 30.19], [3.86, 3.06, 29.98], [3.22, 4.91, 30.1], [0.75, 5.74, 28.74], [1.41, 7.69, 28.7], [3.97, 6.09, 28.88], [3.34, 7.66, 28.62], [3.38, 10.51, 46.35], [3.97, 8.92, 45.91], [1.5, 10.44, 46.04], [0.75, 8.61, 46.08], [3.23, 13.43, 44.69], [3.88, 11.53, 44.67], [1.39, 13.39, 44.59], [0.91, 11.6, 44.48], [0.91, 8.77, 43.08], [1.41, 10.58, 42.98], [3.86, 8.68, 42.91], [3.25, 10.63, 42.9], [0.77, 11.4, 41.47], [1.38, 13.35, 41.4], [3.88, 11.44, 41.36], [3.38, 13.25, 41.27], [3.38, 10.43, 39.87], [3.88, 8.62, 39.78], [1.38, 10.53, 39.74], [0.77, 8.58, 39.67], [3.25, 13.45, 38.25], [3.86, 11.49, 38.18], [1.41, 13.4, 38.15], [0.91, 11.6, 38.06], [0.91, 8.77, 36.65], [1.41, 10.58, 36.56], [3.86, 8.68, 36.53], [3.24, 10.62, 36.46], [0.77, 11.4, 35.03], [1.38, 13.35, 34.96], [3.88, 11.44, 34.93], [3.38, 13.25, 34.84], [3.38, 10.43, 33.44], [3.9, 8.63, 33.37], [1.39, 10.53, 33.33], [0.77, 8.6, 33.3], [3.25, 13.51, 31.75], [3.89, 11.52, 31.78], [1.4, 13.42, 31.62], [0.94, 11.62, 31.67], [0.89, 8.8, 30.36], [1.4, 10.55, 30.2], [3.88, 8.65, 30.17], [3.24, 10.61, 30.11], [0.75, 11.42, 28.75], [1.57, 13.12, 28.19], [3.98, 11.25, 28.6], [3.2, 12.24, 27.39]], "largest_force_eV_per_A": 0.041}, "notes_on_the_results": {"warnings": ["The slab of SiO₂ carries a field, by which its levels are put 0.36 eV higher at the interface than in its middle. The values are less sure for that.", "Alone, the slab of SiO₂ has states deep in its gap, as a face that isn't fully reconstructed does. Its bare levels, the dipole and the work may therefore be far from a real surface's, and so may the line-up where the crystals hardly bond.", "The joined cell has rearranged, moving an atom of O in SiO₂ by 1.7 Å and an atom of N in ZnGeN₂ by 1.4 Å, and another search could end elsewhere.", "Alone, the slab of SiO₂ has rearranged, moving an atom of O by 2.7 Å. Its bare levels are that slab's, and the work is measured against it.", "The method joins the film to the table's slab again only where under 0.5 J/m² of work is left, so this joined cell is the search's own, and may not be the lowest. A lower one would have a higher work, and could have another line-up and dipole.", "The comparison with measurements had each search's own bare slabs and joined cell, so it doesn't test a work that is found this way."]}, "run_times": ["structure search with the learned potential PET-MAD and D3 (264 atoms): 1,008 s on 16 vCPUs (Intel Xeon).", "r²SCAN+rVV10 potentials and edges of a bulk crystal in our DFT code, 2 runs (12 to 16 atoms): 4 to 10 s each on 16 vCPUs (AMD EPYC).", "HSE06 band edges of a bulk crystal in our DFT code, 2 runs (12 to 16 atoms): 8 to 16 s each on 16 vCPUs (AMD EPYC).", "r²SCAN+rVV10 relaxation of a slab in our DFT code, 5 runs (120 to 264 atoms): 203 to 756 s each on 16 vCPUs (AMD EPYC, Intel Xeon).", "r²SCAN+rVV10 single point of a slab in our DFT code, 5 runs (120 to 264 atoms): 96 to 455 s each on 16 vCPUs (AMD EPYC, Intel Xeon).", "r²SCAN+rVV10 single point of the table's slab in our DFT code (120 atoms): 96 s on 16 vCPUs (Intel Xeon).", "HSE06 band edges of SiO₂, at listed points and over the zone, in our DFT code (12 atoms): 13 s on 16 vCPUs (AMD EPYC).", "HSE06 band edges of ZnGeN₂, at listed points and over the zone, in our DFT code (16 atoms): 12 s on 16 vCPUs (Intel Xeon)."]}